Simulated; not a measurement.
{"formula": "Fr2HgPo2", "space_group": "C2/m", "property": "band gap", "method": {"name": "HSE06, without phonons or spin–orbit coupling, but for the values that name the coupling", "program": "dft", "known_error": "We have no test against measurement on compounds of Po or At, and in our tests on 56 of Tl, Pb or Bi, HSE06 without spin–orbit coupling missed the measured gap by 0.5 eV on average, and was usually too wide."}, "notes": ["The change that spin–orbit coupling makes to the gap is from HSE06 made self-consistent with it.", "In our tests on 16 gaps under 4 eV, HSE06 with the coupling was 0.2 eV narrower than measured on average, and it can be 1 eV narrower in an ionic crystal.", "Coordinates of k are in the reciprocal axes of the conventional cell.", "The remaining notes are on the crystal's structure and ground state.", "Nearly all the compounds of Fr and Po from which the hull is built are copies of like elements' compounds, so a missing competing phase is likelier than usual."], "structure": {"cell": {"a": 16.672, "b": 6.241, "c": 5.166, "beta": 106.86}, "sites": [["Fr", "4i", 0.3533, 0, 0.118], ["Hg", "2a", 0, 0, 0], ["Po", "4i", 0.1487, 0, 0.3925]], "relaxed_in": "r²SCAN+rVV10", "starting_structure": "a guess, made by putting other elements into another crystal's structure, with its cell estimated from like compounds, by learned potentials and a fit to DFT's volumes"}, "values": {"band_gap_eV": 1.5, "gap_type": "indirect", "valence_top_at": "zone-boundary point k = (1, 0, 0)", "conduction_bottom_at": "Γ", "least_direct_gap_eV": 1.86, "least_direct_gap_at": "Γ", "band_gap_with_spin_orbit_eV": 0.96, "least_direct_gap_with_spin_orbit_eV": 1.28}, "ground_state": {"method": "r²SCAN+rVV10", "program": "dft", "energy_above_hull_meV_per_atom": 24, "band_gap_eV": 1.19, "band_gap_with_spin_orbit_eV": 0.72, "magnetic_order": "none"}, "run_times": {"this_property": ["HSE06 single point with band energies (5 atoms, 75 k-points, bands at 4 k-points): 25 s on 32 vCPUs (Intel Xeon).", "HSE06 single point (5 atoms, 16 k-points): 11 s on 16 vCPUs (Intel Xeon).", "HSE06+SOC single point (5 atoms, 16 k-points): 2.6 min on 32 vCPUs (Intel Xeon).", "Together these used 1.7 vCPU-hours."]}}